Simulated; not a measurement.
{"material": "R-3m Ca₂Pt₃O₈(0001) on 4H SiC(0001)A", "family": "junctions of semiconductors and insulators", "design": {"substrate": "SiC 4H", "film": "Ca2Pt3O8", "fit": 1}, "method": "One abrupt interface between two stoichiometric slabs in vacuum, at 0 K, with the film strained to the substrate. Indices are on the axes of each space group's standard setting. Each crystal was relaxed beforehand in r²SCAN+rVV10 in VASP. The learned potential PET-MAD ranked its faces and endings, and with D3 chose the arrangement, and but for magnetic metals and some other magnets set the film's thinning and inner displacements and each slab's far face, which DFT holds as they are. r²SCAN+rVV10 in our DFT code (PAW, 480 eV, dipole correction) relaxed up to 6 Å on each side of the interface, and the same atoms of each slab alone, for up to three pairs of endings. The values are those of the pair with the highest work of separation less the cost of its two cuts, which is the potential's less what the bare slabs gain in DFT. Band edges are those of the unstrained bulk crystals in HSE06, plus any spin–orbit shift from r²SCAN in VASP, lined up by the atoms' potentials in each slab's middle, and followed to the interface along any field there.", "check_against_measurements": {"summary": "The valence offsets were compared with published measurements on 103 pairs, whatever face was measured, and the conduction offsets on 40, many of them derived from measured gaps. They were 0.91 and 0.93 eV off (root mean square). Half of the valence offsets were within 0.38 eV, but 19 missed by over 1 eV, and the worst by 3.9 eV. Sorted afterwards, those with a face that is said to be made neutral by a partly filled plane, or with a warning of a field, did no better than predicting no change, and those with a gap of over 6 eV were about 1.2 eV off. The work and the dipole are unchecked. About a fifth of the library was added after this comparison: most of its magnets, ordered alloys and semimetals, every crystal of over 24 atoms, and those with Pr, Nd or a noble gas.", "properties": {"valence offset": {"bar": "missed, with a mean error in a change of 0.92 eV, against a bar of 0.35 and 1.76 for predicting no change", "least_change_taken_as_resolved": "0.95 eV"}, "conduction offset": {"bar": "missed, with a mean error in a change of 0.70 eV, against a bar of 0.35 and 1.42 for predicting no change", "least_change_taken_as_resolved": "0.95 eV"}}}, "known_limit": "Our DFT code often warns that a k-mesh, which is shifted off Γ, lacks the crystal's symmetry. For 107 bulk crystals with that warning, the HSE06 gaps were within 0.1 eV of VASP's. Its effect on the slabs is untested.", "warnings": ["Nothing tests how far the two crystals would react in time, or whether this interface could be grown. Other faces, endings or oxygen contents can give very different values."], "caution": "Some of these results are doubtful; see the notes after them.", "substrate": {"formula": "SiC", "space_group": "P6_3mc (4H)", "lattice_lengths_A": [3.074, 3.074, 10.063], "face": "(0001)A", "cells_in_the_ending": 4, "outer_planes_before_relaxing": "Si₃, C₄ at 0.6 Å, Si₄ at 2.5 Å", "on_the_relaxed_bare_face": "each element's outermost atom lies at a depth of 0.0 Å for Si and 0.2 Å for C", "hse06_gap_eV": 3.14, "r2scan_rvv10_gap_without_spin_orbit_coupling_eV": 2.57, "spin_orbit_coupling_included": false, "bare_ionisation_energy_eV": 5.19, "bare_electron_affinity_eV": 2.05}, "film": {"formula": "Ca2Pt3O8", "space_group": "R-3m", "lattice_lengths_A": [6.228, 6.228, 15.309], "face": "(0001)", "cells_in_the_ending": 1, "outer_planes_before_relaxing": "Ca, O₄ at 1.2 Å, Pt₃ at 2.2 Å", "on_the_relaxed_bare_face": "each element's outermost atom lies at a depth of 0.0 Å for Ca, 0.8 Å for O and 1.9 Å for Pt", "note": "The lattice lengths are the unstrained crystal's, and the bare levels the strained film's.", "hse06_gap_eV": 2.96, "r2scan_rvv10_gap_without_spin_orbit_coupling_eV": 1.42, "spin_orbit_coupling_included": true, "bare_ionisation_energy_eV": 3.79, "bare_electron_affinity_eV": 0.83}, "fit": "1 cell of Ca₂Pt₃O₈(0001) on 4 of SiC(0001)A, with [11-20] along [11-20], in 32.7 Å² and 145 atoms; the film is strained by −1.3% and −1.3% in the plane and +1.5% along its normal", "values": {"valence_offset_eV": -0.59, "conduction_offset_eV": -0.77, "work_of_separation_J_per_m2": 3.79, "shortest_distance_across_A": 1.65, "interface_dipole_eV": -1.99, "alignment": "staggered (type II), with the lower conduction edge in Ca₂Pt₃O₈ and the higher valence edge in SiC"}, "standard_errors": {"valence_offset_eV": 0.06, "conduction_offset_eV": 0.06, "interface_dipole_eV": 0.06}, "definitions": {"valence_offset_eV": "The film's valence edge less the substrate's.", "conduction_offset_eV": "The film's conduction edge less the substrate's.", "work_of_separation_J_per_m2": "The energy to part the interface into two relaxed slabs, with the film still strained.", "shortest_distance_across_A": "The shortest distance between an atom of the substrate and one of the film.", "interface_dipole_eV": "How far joining raises the film's levels against the substrate's, from where a common vacuum level puts them.", "standard_errors": "Rough allowances for tied endings, a field in a slab, charge in r²SCAN's bands or a semimetal's gap on the k-mesh. They aren't statistical, and leave out the method's own error."}, "search": ["the learned potential PET-MAD, with D3's dispersion, relaxed 48 placings of 3 pairs of endings, and has a work of separation of 3.47 J/m² for this one", "SiC(0001)A is made neutral by a partly filled outer plane, and ends, before relaxing and in 4 cells of its face, in Si₃, C₄ at 0.6 Å, Si₄ at 2.5 Å", "Ca₂Pt₃O₈ ends, before relaxing and in one cell of its face, in Ca, O₄ at 1.2 Å, Pt₃ at 2.2 Å"], "other_endings": [], "bonding": "shortest distance across 1.65 Å (O–Si, the film's atom first); contacts within 1.17 times their covalent radii and 0.7 Å of both atoms' shortest: O–Si 12.2 per nm² at 1.65–1.86 Å, Ca–C 6.1 per nm² at 2.52–2.65 Å", "structure": {"cell_A": [[6.148, 0.0, 0.0], [-3.074, 5.324, 0.0], [0.0, 0.0, 64.0]], "symbols": "Si C C C C Si Si Si Si C C C C Si Si Si Si C C C C Si Si Si Si C C C C Si Si Si Si C C C C Si Si Si Si C C C C Si Si Si Si C C C C Si Si Si Si C C C C Si Si Si Si C C C C Si Si Si Si C C C C Si Si Si Ca O O O O Pt Pt Pt O O O O Ca Ca O O O O Pt Pt Pt O O O O Ca Ca O O O O Pt Pt Pt O O O O Ca Ca O O O O Pt Pt Pt O O O O Ca Ca O O O O Pt Pt Pt O O O O Ca", "substrate_atoms": 80, "positions_from_the_learned_potential_A": [[3.07, 1.77, 7.18], [4.51, 0.94, 8.11], [3.07, 3.44, 8.11], [1.63, 0.94, 8.11], [-0.0, 3.55, 8.24], [3.07, 5.32, 8.45], [-1.46, 2.71, 8.8], [-0.0, 5.22, 8.8], [1.45, 2.71, 8.8], [3.07, 5.32, 10.51], [4.6, 2.66, 10.68], [3.07, 0.01, 10.68], [1.54, 2.66, 10.68], [1.55, 4.44, 11.25], [3.07, 1.77, 11.28], [-1.55, 4.44, 11.25], [-0.0, 1.76, 11.25], [1.54, 4.44, 13.15], [3.07, 1.77, 13.15], [-1.54, 4.44, 13.15], [-0.0, 1.77, 13.15], [0.0, 0.0, 13.77], [-1.54, 2.66, 13.77], [3.07, -0.0, 13.77], [1.54, 2.66, 13.77], [0.0, 0.0, 15.66], [-1.54, 2.66, 15.66], [3.07, -0.0, 15.66], [1.54, 2.66, 15.66], [4.61, 0.89, 16.29], [3.07, 3.55, 16.29], [1.54, 0.89, 16.29], [-0.0, 3.55, 16.29], [4.61, 0.89, 18.18], [3.07, 3.55, 18.18], [1.54, 0.89, 18.18], [-0.0, 3.55, 18.18], [0.0, 0.0, 18.8], [-1.54, 2.66, 18.8], [3.07, -0.0, 18.8], [1.54, 2.66, 18.8], [0.0, 0.0, 20.69], [-1.54, 2.66, 20.69], [3.07, -0.0, 20.69], [1.54, 2.66, 20.69], [1.54, 4.44, 21.32], [3.07, 1.77, 21.32], [-1.54, 4.44, 21.32], [-0.0, 1.77, 21.32], [1.54, 4.44, 23.21], [3.07, 1.77, 23.21], [-1.54, 4.44, 23.21], [-0.0, 1.77, 23.21], [0.0, 0.0, 23.84], [-1.54, 2.66, 23.84], [3.07, -0.0, 23.84], [1.54, 2.66, 23.84], [0.0, 0.0, 25.72], [-1.54, 2.66, 25.72], [3.07, -0.0, 25.72], [1.54, 2.66, 25.72], [4.61, 0.89, 26.36], [3.06, 3.55, 26.39], [1.55, 0.88, 26.33], [-0.0, 3.55, 26.36], [4.62, 0.92, 28.25], [3.02, 3.57, 28.33], [1.59, 0.85, 28.15], [-0.02, 3.54, 28.24], [0.04, 0.08, 28.86], [4.59, 2.69, 28.9], [0.06, 5.29, 28.92], [1.47, 2.58, 28.86], [0.42, 0.53, 30.64], [4.46, 2.76, 30.79], [0.13, 5.25, 30.76], [1.25, 2.04, 30.63], [2.99, 1.66, 31.26], [-1.46, 4.57, 31.32], [-0.35, 1.81, 31.69], [-1.21, 5.18, 56.82], [-1.2, 3.2, 56.07], [3.58, 0.84, 56.07], [0.15, 0.84, 56.07], [1.87, 3.4, 56.0], [0.33, 2.51, 54.99], [3.41, 2.51, 54.99], [1.87, 5.18, 54.99], [4.94, 1.63, 53.98], [1.87, 1.8, 53.89], [3.25, 4.2, 53.89], [0.48, 4.2, 53.88], [-1.2, 5.18, 52.7], [1.87, 3.4, 52.09], [1.87, 1.43, 50.93], [3.58, 4.38, 50.93], [0.17, 4.39, 50.93], [4.94, 1.62, 50.8], [3.41, 0.74, 49.81], [0.33, 0.73, 49.81], [-1.2, 3.4, 49.81], [-1.2, 5.17, 48.83], [4.95, 0.04, 48.7], [0.16, 2.42, 48.7], [3.57, 2.41, 48.69], [1.87, 3.4, 47.55], [4.94, 1.62, 46.9], [1.87, 4.98, 45.75], [0.5, 2.6, 45.75], [3.24, 2.61, 45.75], [-1.2, 5.17, 45.62], [3.41, 4.29, 44.63], [0.33, 4.28, 44.63], [1.87, 1.62, 44.63], [1.87, 3.4, 43.65], [-1.2, 3.59, 43.52], [3.24, 0.64, 43.52], [0.5, 0.63, 43.51], [4.94, 1.62, 42.37], [-1.2, 5.17, 41.72], [-1.21, 3.21, 40.57], [3.58, 0.83, 40.57], [0.17, 0.84, 40.57], [1.87, 3.4, 40.44], [0.33, 2.51, 39.45], [3.41, 2.51, 39.45], [1.87, 5.17, 39.45], [4.94, 1.62, 38.47], [1.88, 1.82, 38.34], [3.24, 4.19, 38.34], [0.5, 4.18, 38.33], [-1.17, 5.18, 37.24], [1.83, 3.4, 36.54], [2.05, 1.4, 35.45], [-2.52, 4.47, 35.44], [0.47, 4.63, 35.16], [-0.31, 2.09, 35.68], [3.54, 1.07, 34.26], [0.5, 0.87, 34.35], [-1.15, 3.38, 34.44], [-1.81, 4.68, 32.97], [5.07, 0.71, 33.0], [0.24, 2.58, 33.16], [2.86, 2.21, 32.81], [1.71, 4.04, 32.3]], "relaxed_positions_A": [[3.07, 1.77, 7.18], [4.51, 0.94, 8.11], [3.07, 3.44, 8.11], [1.63, 0.94, 8.11], [-0.0, 3.55, 8.24], [3.07, 5.32, 8.45], [-1.46, 2.71, 8.8], [-0.0, 5.22, 8.8], [1.45, 2.71, 8.8], [3.07, 5.32, 10.51], [4.6, 2.66, 10.68], [3.07, 0.01, 10.68], [1.54, 2.66, 10.68], [1.55, 4.44, 11.25], [3.07, 1.77, 11.28], [-1.55, 4.44, 11.25], [-0.0, 1.76, 11.25], [1.54, 4.44, 13.15], [3.07, 1.77, 13.15], [-1.54, 4.44, 13.15], [0.0, 1.77, 13.15], [0.0, 0.0, 13.77], [-1.54, 2.66, 13.77], [3.07, 0.0, 13.77], [1.54, 2.66, 13.77], [0.0, 0.0, 15.66], [-1.54, 2.66, 15.66], [3.07, 0.0, 15.66], [1.54, 2.66, 15.66], [4.61, 0.89, 16.29], [3.07, 3.55, 16.29], [1.54, 0.89, 16.29], [0.0, 3.55, 16.29], [4.61, 0.89, 18.18], [3.07, 3.55, 18.18], [1.54, 0.89, 18.18], [0.0, 3.55, 18.18], [0.0, 0.0, 18.8], [-1.54, 2.66, 18.8], [3.07, 0.0, 18.8], [1.54, 2.66, 18.8], [0.0, 0.0, 20.69], [-1.54, 2.66, 20.69], [3.07, 0.0, 20.69], [1.54, 2.66, 20.69], [1.54, 4.44, 21.32], [3.07, 1.77, 21.32], [-1.54, 4.44, 21.32], [0.0, 1.77, 21.32], [1.54, 4.44, 23.21], [3.07, 1.77, 23.21], [-1.54, 4.44, 23.21], [0.0, 1.77, 23.21], [0.0, 0.0, 23.84], [-1.54, 2.66, 23.84], [3.07, 0.0, 23.84], [1.54, 2.66, 23.84], [0.0, 0.0, 25.72], [-1.54, 2.66, 25.72], [3.07, 0.0, 25.72], [1.54, 2.66, 25.72], [4.61, 0.89, 26.36], [3.06, 3.55, 26.38], [1.55, 0.88, 26.33], [-0.0, 3.55, 26.35], [4.62, 0.91, 28.26], [3.03, 3.57, 28.33], [1.59, 0.85, 28.16], [-0.01, 3.54, 28.24], [0.03, 0.07, 28.86], [4.6, 2.69, 28.9], [0.05, 5.29, 28.91], [1.48, 2.58, 28.86], [0.43, 0.53, 30.65], [4.46, 2.77, 30.81], [0.13, 5.25, 30.79], [1.25, 2.01, 30.65], [3.0, 1.66, 31.28], [-1.47, 4.58, 31.34], [-0.35, 1.81, 31.72], [-1.18, 5.13, 56.83], [-1.18, 3.15, 56.09], [3.61, 0.79, 56.09], [0.18, 0.79, 56.09], [1.9, 3.35, 56.02], [0.35, 2.46, 55.0], [3.44, 2.46, 55.0], [1.9, 5.13, 55.0], [4.97, 1.58, 54.0], [1.9, 1.75, 53.9], [3.28, 4.15, 53.9], [0.51, 4.15, 53.9], [-1.18, 5.12, 52.72], [1.9, 3.35, 52.11], [1.89, 1.38, 50.95], [3.6, 4.32, 50.95], [0.19, 4.33, 50.95], [4.97, 1.57, 50.82], [3.43, 0.68, 49.83], [0.36, 0.68, 49.83], [-1.18, 3.35, 49.83], [-1.18, 5.12, 48.84], [4.98, -0.01, 48.71], [0.19, 2.36, 48.71], [3.6, 2.36, 48.71], [1.9, 3.35, 47.56], [4.97, 1.57, 46.92], [1.89, 4.93, 45.77], [0.53, 2.55, 45.77], [3.27, 2.56, 45.77], [-1.18, 5.12, 45.64], [3.43, 4.23, 44.65], [0.36, 4.23, 44.65], [1.9, 1.57, 44.65], [1.9, 3.35, 43.66], [-1.17, 3.54, 43.53], [3.26, 0.59, 43.53], [0.53, 0.58, 43.53], [4.97, 1.57, 42.38], [-1.18, 5.12, 41.74], [-1.18, 3.16, 40.59], [3.6, 0.77, 40.59], [0.19, 0.78, 40.59], [1.9, 3.35, 40.46], [0.36, 2.46, 39.47], [3.43, 2.46, 39.47], [1.9, 5.12, 39.47], [4.97, 1.57, 38.48], [1.9, 1.77, 38.35], [3.26, 4.14, 38.35], [0.53, 4.13, 38.35], [-1.14, 5.13, 37.25], [1.84, 3.36, 36.54], [2.06, 1.35, 35.49], [-2.52, 4.47, 35.46], [0.53, 4.64, 35.2], [-0.3, 2.11, 35.71], [3.54, 1.04, 34.29], [0.5, 0.87, 34.37], [-1.13, 3.4, 34.46], [-1.84, 4.67, 33.0], [5.08, 0.71, 33.03], [0.27, 2.58, 33.2], [2.83, 2.18, 32.84], [1.76, 4.04, 32.27]], "largest_force_eV_per_A": 0.047}, "notes_on_the_results": {"warnings": ["The slab of SiC carries a field, by which its levels are put 0.41 eV higher at the interface than in its middle. The values are less sure for that.", "Alone, the slab of SiC has states deep in its gap, as a face that isn't fully reconstructed does. Its bare levels, the dipole and the work may therefore be far from a real surface's, and so may the line-up where the crystals hardly bond.", "The joined cell has next to no gap in r²SCAN, so the offsets depend on how the states there are filled."]}, "run_times": ["structure search with the learned potential PET-MAD and D3 (145 atoms): 1,279 s on 16 vCPUs (AMD EPYC).", "r²SCAN+rVV10 potentials and edges of a bulk crystal in our DFT code, 2 runs (8 to 13 atoms): 8 to 9 s each on 16 vCPUs (AMD EPYC, Intel Xeon).", "HSE06 band edges of a bulk crystal in our DFT code, 2 runs (8 to 13 atoms): 6 to 10 s each on 16 vCPUs (AMD EPYC).", "r²SCAN+rVV10 relaxation of a slab in our DFT code, 3 runs (65 to 145 atoms): 69 to 821 s each on 16 vCPUs (AMD EPYC).", "r²SCAN+rVV10 single point of a slab in our DFT code, 3 runs (65 to 145 atoms): 38 to 227 s each on 16 vCPUs (AMD EPYC, Intel Xeon)."]}